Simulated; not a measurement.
{"formula": "Mo3As7", "space_group": "Im-3m", "property": "orbital make-up of the electronic states", "method": {"name": "r²SCAN, with Löwdin's projections of the states", "program": "our DFT code", "known_error": "In our tests on 61 crystals, our DFT code and VASP agreed within 0.05 eV on a centre and 1 point on a share nine times in ten, but another choice of orbitals often changes a share by 10 to 60% of itself, and typically moves a centre by 0.1 eV, or by 0.3 for an early metal's d and 0.7 for a metal's p."}, "notes": ["Our DFT code projects the states on free atoms' orbitals, made orthogonal by Löwdin's method, and our own script averages over energy, so counts and shares are approximate.", "A shell's centre is the mean energy of the middle 80% of its filled states, over all its element's atoms, and its marks are the means around their 10% and 90% points. Its count includes its share of the bonds, so a formally empty shell has one too.", "Energies are from the Fermi level, and states are counted down to −17 eV. A shell may have gaps between its marks, so its centre is a mean and needn't be a level. Weight in a distant band can pull a mark far out, and the centre too.", "Densities of states are of both spins, and are converged to about 5%, except beside narrow peaks and in dips. Those at the Fermi level are averaged over about 0.1 eV, so beside a steep edge they take in its tail.", "The rest of the states lies in shells that aren't named, such as most elements' outer s, or in no orbital, as between the atoms. Most metals' empty p shells aren't projected on, so their neighbours' counts and shares take in part of that weight."], "values": {"filled_shells": {"Mo 4d": {"electrons_per_atom": 5.4, "centre_eV": -2.25, "lower_mark_eV": -6.9, "upper_mark_eV": -0.4}, "As 4s": {"electrons_per_atom": 1.6, "centre_eV": -10.65, "lower_mark_eV": -12.8, "upper_mark_eV": -5.7}, "As 4p": {"electrons_per_atom": 3.3, "centre_eV": -3.02, "lower_mark_eV": -6.9, "upper_mark_eV": -0.5}}, "states_at_the_fermi_level_per_eV_per_atom": 0.56, "mean_states_per_eV_per_atom_in_ranges_from_the_fermi_level": {"−1.5 to 0 eV": 0.92, "−0.3 to 0 eV": 0.93, "0 to 0.3 eV": 0.64, "0 to 1.5 eV": 0.13}, "shares_at_the_fermi_level_percent": {"As 4p": 52, "Mo 4d": 42, "As 4s": 2, "the rest": 4}, "states_at_the_fermi_level_per_eV_per_atom_of_its_element": {"Mo 4d": 0.78, "As 4s": 0.016, "As 4p": 0.42}}, "structure": {"cell": {"a": 8.879}, "sites": [["Mo", "12e", 0.3371, 0, 0], ["As", "12d", 0.25, 0, 0.5], ["As", "16f", 0.1689, 0.1689, 0.1689]], "relaxed_in": "r²SCAN", "starting_structure": "a guess, made by putting other elements into another crystal's structure, and relaxing or resizing it with learned potentials"}, "ground_state": {"method": "r²SCAN", "program": "our DFT code", "energy_above_hull_meV_per_atom": 82, "magnetic_order": "none"}, "notes_on_the_results": {"notes": ["Within 1.5 eV of the Fermi level the density of states, per eV and atom and averaged over about 0.1 eV, is highest (1.43) at −0.30 eV. It stays above half of that from −0.53 to −0.12 eV. Unaveraged, it is under 0.002, as in a gap or a very light band, from about +0.37 to +1.32 eV."]}, "run_times": {"this_property": ["Our DFT code, r²SCAN single point with density of states (20 atoms, 6×6×6 k-mesh, 11×11×11 k-mesh for the density of states): 45 s on 16 vCPUs (Intel Xeon)."]}}